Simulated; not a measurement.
{"property": "binding of a point defect to a dislocation", "host": "Nb", "host_structure": "bcc", "dislocation": "1/2⟨111⟩ edge dislocation", "burgers_vector": "1/2⟨111⟩, 2.83 Å long", "line": "⟨112⟩", "glide_plane": "{110}", "defect": "Si in place of Nb", "series": ["Substitutes for Nb, and its vacancy, at the 1/2⟨111⟩ edge dislocation in Nb, by defect", "Si in place of Nb at the dislocations of Nb, by dislocation", "Substitutional Si at the 1/2⟨111⟩ edge dislocation in bcc elements, by host"], "definition": "The defect's energy in the perfect crystal less that at its best place found at the core, each over the same cell without it, so that a positive value means attraction. The defect is defined by the atoms added and removed, and may take any shape.", "cell": "A periodic cell of 414 atoms, 8.0 Å long along the line, has two straight dislocations of opposite sign. Each lies 20 Å from the nearest other, and the cell was strained to cancel its mean normal stresses across the line, which leaves shear stresses of up to 0.2 GPa. One dislocation takes the defect.", "method": "Plane-wave PAW DFT in our DFT code, at 0 K, with no vibrations or spin–orbit coupling. Every run has a cutoff of 330 eV (the middle of its fade, and below the program's default for many elements) and Gaussian smearing of 0.25 eV. PBEsol relaxed the structures, at its own lattice. The values in r²SCAN and RPBE are single points on those, scaled to each one's own volume. Each supercell's energy follows our DFT code's search for lower electronic states, magnetic ones included. The reference is a perfect supercell of 216 atoms with the same length along the line. Forces are under 0.02 eV/Å, with the atoms over 11 Å across the line from the defect held, on a 1×1×2 k-mesh that is shifted by a quarter step. Half-shifted meshes of 2×2×8 and 3×3×8 in the two cells, run from the same moments with no new search, change PBEsol's binding by +0.07 eV, which is added to each method's value. They also decide between places within 0.08 eV.", "search": "At the core the learned potential PET-MAD made 47 relaxations, from unlike sites and from random leaps. DFT relaxed 6 structures: the lowest of those and some sites picked for their strain or bonding. The perfect crystal was searched likewise, with 1 in DFT.", "known_errors": "This kind of calculation narrowly missed its check against measurements. r²SCAN gave 9 of 13 bindings within a factor of 1.5 (median error 18%), while H in Al, N in Fe, O in Ta and Ag in Al were 36 to 70% too weak. Differences between like cases had 13 of 16 signs right, but a median error of 53%, where 50% was allowed. That covers only the hosts Al, Fe, Ni, Cu, Ag, Ta and W. In a test with embedded-atom potentials, this cell bound a vacancy 8% more strongly in W and 2% more strongly in Fe than a cell over twice as wide. In 5 DFT repeats, a line at least half as long again changed the binding by 0.015 eV (3%) on average. In 11 random cases, a search twice as wide and from another seed changed none by over 0.03 eV (3%). On nine bindings in Al, Cu, Mo and W, eight of them in smaller cells, r²SCAN in VASP differed by 0.012 eV (2%) on average, and by at most 0.035 eV (9%). On 27 in Al, Nb and Ta it differed by 0.029 eV (4%) on average, and most for Fe, whose moments differed too: by 0.12 eV (14%) in Ta, and by 0.23 eV in Nb, where our DFT code found no binding. In 58 tests of r²SCAN, PBEsol and RPBE on small cells, these settings gave forces within 0.5% of those at 600 eV with the default cores.", "binding_energy_eV": {"PBEsol": 0.71, "r²SCAN": 0.75, "RPBE": 0.74}, "agreement": "All find attraction. They span 0.04 eV, or 5% of their mean size.", "by_place": {"about": "PBEsol's binding at each unlike place that it relaxed, on the relaxations' mesh, plus the finer meshes' change of the best place's binding. So the other rows can be 0.1 eV off.", "columns": ["x from the core's middle (Å)", "y", "the clean site's volume (% over the crystal's)", "nearest atoms", "binding (eV)"], "rows": [[-0.1, -0.8, -3.1, "12 Nb at 2.55–3.10 Å", 0.71], [0.8, -0.8, -3.5, "12 Nb at 2.54–3.14 Å", 0.68], [-1.0, -0.8, -3.5, "12 Nb at 2.54–3.16 Å", 0.68], [-1.9, -0.8, -3.3, "11 Nb at 2.54–3.08 Å", 0.61], [13.4, 0.0, 0.1, "14 Nb at 2.81–3.26 Å", -0.03, "between the dislocations"], [0.9, 1.8, 12.2, "10 Nb at 2.64–3.06 Å", -0.27]]}, "structures_in_PBEsol": {"about": "Of the main states. Atoms are given in Å from the guest, with z along the line, and at the core y normal to {110}. The crystal's nearest neighbours are 2.83 Å apart. A Löwdin charge depends on its basis, and suits only a comparison of the two places.", "clean_core": {"atoms_unlike_the_crystal's_by_common_neighbour_analysis_in_8.02_ang_of_line": {"other": 13}}, "at_the_core": {"ang_from_the_core's_middle": 0.8, "side": "the extra half-plane's (compressed)", "clean_site's_Voronoi_volume_percent_over_the_crystal's": -3.1, "nearest_atoms": "12 Nb at 2.55–3.10 Å", "ang_off_its_site": 0.16, "host_atoms_that_moved_over_0.3_bonds": 0, "Lowdin_charge_e": -0.32, "moment_added_to_the_cell_muB": 0.0, "atoms": ["Si 0.00 0.00 0.00", "Nb -2.52 0.35 -0.10", "Nb 2.52 0.32 0.12", "Nb 0.90 -2.20 -1.32", "Nb -0.90 -2.19 1.34", "Nb -0.85 0.13 -2.73", "Nb 0.86 0.13 2.73", "Nb 0.51 2.50 1.33", "Nb -0.55 2.50 -1.32", "Nb 1.66 0.22 -2.47", "Nb -1.66 0.24 2.49", "Nb -1.80 -2.14 -1.30", "Nb 1.80 -2.15 1.32", "Nb 2.75 2.72 -1.27", "Nb -2.78 2.75 1.30"]}, "in_the_perfect_crystal": {"nearest_atoms": "14 Nb at 2.81–3.22 Å", "ang_off_its_site": 0.0, "host_atoms_that_moved_over_0.3_bonds": 0, "Lowdin_charge_e": -0.37, "moment_added_to_the_cell_muB": 0.0, "atoms": ["Si 0.00 0.00 0.00", "Nb -0.94 2.29 1.32", "Nb 0.94 -2.29 -1.32", "Nb 0.94 2.30 -1.32", "Nb -0.94 -2.30 1.32", "Nb 2.81 -0.01 0.02", "Nb -2.81 0.00 -0.02", "Nb 0.93 0.00 2.68", "Nb -0.93 0.00 -2.68", "Nb -1.86 0.00 2.60", "Nb 1.86 0.00 -2.60", "Nb 1.86 2.27 1.32", "Nb -1.86 2.27 -1.33", "Nb -1.86 -2.27 -1.33", "Nb 1.86 -2.27 1.33"]}}, "run_times": ["PBEsol relaxation of the host alone in the dipole's cell, with a search for lower electronic states, in our DFT code (414 atoms): 116 s on one H200.", "a search of a defect's sites and shapes, with the learned potential PET-MAD, 2 runs (216 to 414 atoms): 66 to 140 s each on 16 vCPUs (Intel Xeon).", "PBEsol relaxation of the defect in the dipole's cell, with a search for lower electronic states, in our DFT code, 6 runs (414 atoms): 80 to 90 s each on one H100.", "PBEsol single point of the host alone in the dipole's cell, on a finer mesh, in our DFT code (414 atoms): 38 s on one H200.", "PBEsol single point of the defect in the dipole's cell, on a finer mesh, in our DFT code, 3 runs (414 atoms): 34 to 42 s each on one H100.", "r²SCAN single point of the defect in the dipole's cell, with a search for lower electronic states, in our DFT code (414 atoms): 137 s on one H100.", "r²SCAN single point of the host alone in the dipole's cell, with a search for lower electronic states, in our DFT code (414 atoms): 129 s on one H200.", "RPBE single point of the defect in the dipole's cell, with a search for lower electronic states, in our DFT code (414 atoms): 81 s on one H100.", "RPBE single point of the host alone in the dipole's cell, with a search for lower electronic states, in our DFT code (414 atoms): 71 s on one H200.", "PBEsol relaxation of the host alone in the perfect supercell, with a search for lower electronic states, in our DFT code (216 atoms): 700 s on 16 vCPUs (AMD EPYC).", "PBEsol relaxation of the defect in the perfect supercell, with a search for lower electronic states, in our DFT code (216 atoms): 32 s on one H100.", "PBEsol single point of the host alone in the perfect supercell, on a finer mesh, in our DFT code (216 atoms): 21 s on one H100.", "PBEsol single point of the defect in the perfect supercell, on a finer mesh, in our DFT code (216 atoms): 23 s on one H100.", "r²SCAN single point of the defect in the perfect supercell, with a search for lower electronic states, in our DFT code (216 atoms): 43 s on one H100.", "r²SCAN single point of the host alone in the perfect supercell, with a search for lower electronic states, in our DFT code (216 atoms): 1,502 s on 16 vCPUs (AMD EPYC).", "RPBE single point of the defect in the perfect supercell, with a search for lower electronic states, in our DFT code (216 atoms): 26 s on one H100.", "RPBE single point of the host alone in the perfect supercell, with a search for lower electronic states, in our DFT code (216 atoms): 779 s on 16 vCPUs (AMD EPYC)."]}